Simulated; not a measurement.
{"subject": "Diffusion of Zn along the Σ5 (210)[001] symmetric tilt boundary of Cu (fcc)", "series": ["Solutes and the host's own atoms diffusing along the Σ5 (210)[001] symmetric tilt boundary of Cu (fcc), in which the moving element changes", "Diffusion of Zn along grain boundaries of Cu (fcc), in which the boundary changes", "Diffusion of Zn along the Σ5 (210)[001] symmetric tilt boundary of metals, in which the host changes"], "method": "Plane-wave PAW r²SCAN, at a cutoff of 450 eV, with no spin–orbit coupling, zero-point energy, tunnelling or entropy. The periodic cell has 180 sites and one defect, 8.8 Å from its images. Its size is fixed, as are the atoms at its second boundary, 12.3 Å away. The perfect crystal's cell has 108 sites, and meshes that are about as dense. A learned potential proposed the defect's forms and the hops between them, some of several atoms at once, within about 4.5 Å of the boundary. An optimiser of ours then relaxed on r²SCAN's forces the forms that might be lowest, and the forms and saddles of the lowest routes, aiming at 0.03 eV/Å, on 4 k-points and with a Gaussian smearing of 0.25 eV. Those runs had no spin. It passed by those of the host's hops that the potential, corrected by the case's DFT results, put about 0.3 eV or more under their route's top. Each relaxed hop was traced from end to end, in steps that move no atom by more than about 1 Å, so a short one may have no points but its ends and its top. No frequencies were calculated. Each energy is a single point on 27 k-points, with a search for lower electronic states, extrapolated from a smearing of 0.15 eV. There the program solves a few k-points and interpolates to the rest, and the search's trials take a coarser mesh. The other methods are such single points on r²SCAN's deciding structures, on 27 k-points, scaled to their own volume of Cu: PBEsol (360 eV, lengths × 0.9964) and RPBE (360 eV, lengths × 1.0269). Lengths, charges and moments are r²SCAN's. A route is a chain of hops that carries Zn on without end, at least partly along the named direction, and its migration barrier is its highest point over that defect's lowest form. A guest and its vacancy or extra atom travel together, within about half the cell's width, so routes on which they part are left out. Each activation energy counts from the lowest state in its own cell, so where the boundary binds the mover it can have a higher one than the crystal and still carry more. An activation energy adds the cost of forming that defect from the lowest state of Zn in the same cell, with the host's atoms taken from or given to the perfect crystal.", "known_errors": "In random cases without a gap, a second search, twice as hard and on another potential, changed the easiest direction's value by 0.03 eV on average (2% of the mean value), and by over 0.1 eV in 4 of 32, and the other direction's by 0.02 eV on average (1% of the mean value), and by over 0.1 eV in 3 of 32. In tests, mostly of metals' grain boundaries, a new search in a cell of about twice the area changed the easiest direction's value by 0.15 eV on average (8% of the mean value), and by over 0.1 eV in 7 of 12, and the other direction's by 0.13 eV on average (6% of the mean value), and by over 0.1 eV in 3 of 11. One ordered boundary or interface at 0 K isn't a real one, which is more disordered and has many routes.", "lab_check": "This sort missed its lab check, of activation energies in metals. Differences between guests in one metal were off by 0.41 eV, or 148% of their measured size. Differences between metals' self-diffusion were off by 0.50 eV, or 54% of their measured size. Most guests' measurements are of the triple product, which includes segregation, and were compared with the route's top over the guest in the perfect crystal. The median of three of our higher-energy boundaries stood for a polycrystal. Each was taken in its easiest direction, though a real polycrystal needs the harder ones too.", "clean_boundary": {"method": "r²SCAN", "crystal": "fcc", "sigma": 5, "disorientation_deg": 36.87, "energy_J_m2": 0.999, "excess_volume_A": 0.35, "work_of_separation_J_m2": 2.86, "roomiest_hole_radius_A": 2.02, "roomiest_hole_radius_in_the_bulk_A": 1.79, "repeat_in_coincidence_cells": 1, "found_by": "A search of 1,082 trials on interatomic potentials, ranked by the learned PET-MAD, varied the grains' slide, the boundary's number of atoms and its repeat, at the crystal's composition. r²SCAN relaxed the lowest candidates, and this is the lowest of those that ended soundly, or the simplest that ties with it."}, "doubts": ["Some of these results are doubtful; see the notes after them."], "in_the_perfect_crystal": [{"defect": "Zn on a site", "searched": {"PET-MAD": {"starts": 5, "forms": 1}, "r²SCAN": {"forms": 1}}, "forms": [{"form": "A", "Zn": {"neighbours_A": {"Cu": [2.54, 2.54, 2.54, 2.54, 2.54, 2.54, 2.54, 2.54, 2.54, 2.55, 2.55, 2.55]}, "next_atom_beyond_those_A": 3.58, "Voronoi_volume_A3": 11.6, "from_the_nearest_Cu_site_A": 0.0, "Bader_charge_e": 0.24}, "over_the_lowest_form_eV": {"r²SCAN": 0.0}}], "lowest_form_over_the_lowest_state_of_Zn_here_eV": {"r²SCAN": 0.0, "PBEsol": 0.0, "RPBE": 0.0}}, {"defect": "Zn in place of Cu, with one Cu vacancy", "searched": {"PET-MAD": {"starts": 20, "forms": 8, "paths": 21}, "r²SCAN": {"forms": 8, "paths": 2, "further_tops_looked_at": 9}}, "forms": [{"form": "A", "Zn": {"neighbours_A": {"Cu": [2.5, 2.51, 2.51, 2.51, 2.53, 2.53, 2.56, 2.56, 2.57, 2.57, 2.6]}, "next_atom_beyond_those_A": 3.5, "Voronoi_volume_A3": 12.6, "from_the_nearest_Cu_site_A": 0.07, "Bader_charge_e": 0.24}, "emptiest_Cu_site_before_it_was_emptied": {"neighbours_A": {"Cu": [2.53, 2.53, 2.53, 2.53, 2.53, 2.53, 2.53, 2.53, 2.53, 2.53, 2.53, 2.53]}, "next_atom_beyond_those_A": 3.58, "Voronoi_volume_A3": 11.4}, "nearest_atom_to_that_site_now_A": 2.46, "Zn_to_that_A": 2.46, "over_the_lowest_form_eV": {"r²SCAN": 0.0}}, {"form": "B", "Zn": {"neighbours_A": {"Cu": [2.54, 2.54, 2.54, 2.54, 2.54, 2.54, 2.55, 2.55, 2.55, 2.55, 2.55, 2.55]}, "next_atom_beyond_those_A": 3.58, "Voronoi_volume_A3": 11.7, "from_the_nearest_Cu_site_A": 0.0, "Bader_charge_e": 0.25}, "emptiest_Cu_site_before_it_was_emptied": {"neighbours_A": {"Cu": [2.53, 2.53, 2.53, 2.53, 2.53, 2.53, 2.53, 2.53, 2.53, 2.53, 2.53, 2.53]}, "next_atom_beyond_those_A": 3.58, "Voronoi_volume_A3": 11.4}, "nearest_atom_to_that_site_now_A": 2.49, "Zn_to_that_A": 7.58, "over_the_lowest_form_eV": {"r²SCAN": 0.06}}, {"form": "C", "Zn": {"neighbours_A": {"Cu": [2.53, 2.54, 2.54, 2.54, 2.54, 2.54, 2.55, 2.55, 2.55, 2.55, 2.55, 2.55]}, "next_atom_beyond_those_A": 3.57, "Voronoi_volume_A3": 11.7, "from_the_nearest_Cu_site_A": 0.01, "Bader_charge_e": 0.24}, "emptiest_Cu_site_before_it_was_emptied": {"neighbours_A": {"Cu": [2.53, 2.53, 2.53, 2.53, 2.53, 2.53, 2.53, 2.53, 2.53, 2.53, 2.53, 2.53]}, "next_atom_beyond_those_A": 3.58, "Voronoi_volume_A3": 11.4}, "nearest_atom_to_that_site_now_A": 2.49, "Zn_to_that_A": 4.37, "over_the_lowest_form_eV": {"r²SCAN": 0.07}}], "lowest_form_over_the_lowest_state_of_Zn_here_eV": {"r²SCAN": 1.09, "PBEsol": 1.18, "RPBE": 0.94}, "main_hops": [{"hop": 1, "between_forms": ["A", "A"], "atoms_that_move_A": [["Zn", 2.39]], "Zn_at_the_top": {"neighbours_A": {"Cu": [2.34, 2.35, 2.35, 2.35, 2.73, 2.73, 2.74, 2.74]}, "next_atom_beyond_those_A": 3.32, "Voronoi_volume_A3": 14.5, "Bader_charge_e": 0.32}, "top_over_its_two_ends_eV": {"r²SCAN": [0.59, 0.59]}, "top_over_the_lowest_form_eV": {"r²SCAN": 0.59}}, {"hop": 2, "between_forms": ["A", "C"], "atoms_that_move_A": [["Cu", 2.46]], "Cu_at_the_top": {"neighbours_A": {"Cu": [2.33, 2.34, 2.34, 2.34, 2.72, 2.72, 2.72, 2.72]}, "next_atom_beyond_those_A": 3.27, "Voronoi_volume_A3": 14.4, "Bader_charge_e": 0.08}, "top_over_its_two_ends_eV": {"r²SCAN": [0.81, 0.74]}, "top_over_the_lowest_form_eV": {"r²SCAN": 0.81}}], "lowest_route_in_any_direction": {"hops_in_a_repeat": 7, "repeat_A": 2.53, "highest_hop": 2, "migration_barrier_eV": {"r²SCAN": 0.81, "PBEsol": 0.82, "RPBE": 0.7}}}, {"defect": "Zn as an interstitial, or on a site beside an interstitial Cu atom", "not_calculated": "The learned potential put this defect's forms, and any routes that it found, over 1 eV above another's."}], "at_the_boundary": [{"defect": "Zn on a site", "searched": {"PET-MAD": {"starts": 22, "forms": 6}, "r²SCAN": {"forms": 3}}, "forms": [{"form": "A", "Zn": {"height_A": 0.0, "neighbours_A": {"Cu": [2.62, 2.62, 2.62, 2.62, 2.64, 2.64, 2.64, 2.64, 2.67, 2.67, 2.7, 2.71]}, "next_atom_beyond_those_A": 3.55, "Voronoi_volume_A3": 13.6, "from_the_nearest_Cu_site_A": 0.02, "Bader_charge_e": 0.27}, "over_the_lowest_form_eV": {"r²SCAN": 0.0}}, {"form": "B", "Zn": {"height_A": 1.12, "neighbours_A": {"Cu": [2.28, 2.43, 2.47, 2.47, 2.47, 2.48, 2.49, 2.64, 2.65, 2.7]}, "next_atom_beyond_those_A": 3.46, "Voronoi_volume_A3": 12.1, "from_the_nearest_Cu_site_A": 0.02, "Bader_charge_e": 0.18}, "over_the_lowest_form_eV": {"r²SCAN": 0.08}}], "lowest_form_over_the_lowest_state_of_Zn_here_eV": {"r²SCAN": 0.0, "PBEsol": 0.0, "RPBE": 0.0}}, {"defect": "Zn in place of Cu, with one Cu vacancy", "searched": {"PET-MAD": {"starts": 219, "forms": 190, "paths": 157}, "r²SCAN": {"forms": 18, "paths": 13, "further_tops_looked_at": 25}}, "forms": [{"form": "A", "Zn": {"height_A": 0.29, "neighbours_A": {"Cu": [2.56, 2.56, 2.62, 2.63, 2.64, 2.69, 2.85, 2.85, 2.89, 2.9, 3.01, 3.05]}, "next_atom_beyond_those_A": 3.38, "Voronoi_volume_A3": 15.1, "from_the_nearest_Cu_site_A": 0.85, "Bader_charge_e": 0.29}, "emptiest_Cu_site_before_it_was_emptied": {"height_A": 1.13, "neighbours_A": {"Cu": [2.27, 2.4, 2.44, 2.44, 2.45, 2.45, 2.47, 2.62, 2.62, 2.7]}, "next_atom_beyond_those_A": 3.44, "Voronoi_volume_A3": 11.8}, "nearest_atom_to_that_site_now_A": 1.42, "Zn_to_that_A": 1.42, "over_the_lowest_form_eV": {"r²SCAN": 0.0}}, {"form": "B", "Zn": {"height_A": 1.31, "neighbours_A": {"Cu": [2.48, 2.5, 2.55, 2.58, 2.59, 2.65, 2.66, 2.81, 2.9, 2.93, 2.95, 2.97]}, "next_atom_beyond_those_A": 3.19, "Voronoi_volume_A3": 14.0, "from_the_nearest_Cu_site_A": 0.48, "Bader_charge_e": 0.3}, "emptiest_Cu_site_before_it_was_emptied": {"height_A": 1.13, "neighbours_A": {"Cu": [2.27, 2.4, 2.44, 2.44, 2.45, 2.45, 2.47, 2.62, 2.62, 2.7]}, "next_atom_beyond_those_A": 3.44, "Voronoi_volume_A3": 11.8}, "nearest_atom_to_that_site_now_A": 1.73, "Zn_to_that_A": 2.08, "over_the_lowest_form_eV": {"r²SCAN": 0.1}}, {"form": "C", "Zn": {"height_A": 1.47, "neighbours_A": {"Cu": [2.49, 2.49, 2.5, 2.51, 2.53, 2.53, 2.74, 2.77, 2.77, 2.78, 3.02, 3.13]}, "next_atom_beyond_those_A": 3.52, "Voronoi_volume_A3": 13.7, "from_the_nearest_Cu_site_A": 0.22, "Bader_charge_e": 0.28}, "emptiest_Cu_site_before_it_was_emptied": {"height_A": 1.13, "neighbours_A": {"Cu": [2.27, 2.4, 2.44, 2.44, 2.45, 2.45, 2.47, 2.62, 2.62, 2.7]}, "next_atom_beyond_those_A": 3.44, "Voronoi_volume_A3": 11.8}, "nearest_atom_to_that_site_now_A": 1.67, "Zn_to_that_A": 2.37, "over_the_lowest_form_eV": {"r²SCAN": 0.12}}, {"form": "D", "Zn": {"height_A": 1.13, "neighbours_A": {"Cu": [2.28, 2.4, 2.47, 2.48, 2.48, 2.49, 2.49, 2.62, 2.63, 2.67]}, "next_atom_beyond_those_A": 3.43, "Voronoi_volume_A3": 12.0, "from_the_nearest_Cu_site_A": 0.02, "Bader_charge_e": 0.18}, "emptiest_Cu_site_before_it_was_emptied": {"height_A": 1.13, "neighbours_A": {"Cu": [2.27, 2.4, 2.44, 2.44, 2.45, 2.45, 2.47, 2.62, 2.62, 2.7]}, "next_atom_beyond_those_A": 3.44, "Voronoi_volume_A3": 11.8}, "nearest_atom_to_that_site_now_A": 1.65, "Zn_to_that_A": 4.4, "over_the_lowest_form_eV": {"r²SCAN": 0.2}}, {"form": "E", "Zn": {"height_A": 1.1, "neighbours_A": {"Cu": [2.28, 2.41, 2.46, 2.47, 2.47, 2.48, 2.5, 2.63, 2.66, 2.66]}, "next_atom_beyond_those_A": 3.44, "Voronoi_volume_A3": 12.1, "from_the_nearest_Cu_site_A": 0.05, "Bader_charge_e": 0.18}, "emptiest_Cu_site_before_it_was_emptied": {"height_A": 1.13, "neighbours_A": {"Cu": [2.27, 2.4, 2.44, 2.44, 2.45, 2.45, 2.47, 2.62, 2.62, 2.7]}, "next_atom_beyond_those_A": 3.44, "Voronoi_volume_A3": 11.8}, "nearest_atom_to_that_site_now_A": 1.66, "Zn_to_that_A": 4.22, "over_the_lowest_form_eV": {"r²SCAN": 0.2}}, {"form": "F", "Zn": {"height_A": 1.13, "neighbours_A": {"Cu": [2.29, 2.42, 2.43, 2.46, 2.46, 2.49, 2.54, 2.55, 2.61, 2.74]}, "next_atom_beyond_those_A": 3.39, "Voronoi_volume_A3": 12.0, "from_the_nearest_Cu_site_A": 0.06, "Bader_charge_e": 0.18}, "emptiest_Cu_site_before_it_was_emptied": {"height_A": 1.13, "neighbours_A": {"Cu": [2.27, 2.4, 2.44, 2.44, 2.45, 2.45, 2.47, 2.62, 2.62, 2.7]}, "next_atom_beyond_those_A": 3.44, "Voronoi_volume_A3": 11.8}, "nearest_atom_to_that_site_now_A": 1.67, "Zn_to_that_A": 4.35, "over_the_lowest_form_eV": {"r²SCAN": 0.2}}, {"form": "G", "Zn": {"height_A": 1.12, "neighbours_A": {"Cu": [2.28, 2.4, 2.44, 2.45, 2.48, 2.49, 2.51, 2.56, 2.63, 2.67]}, "next_atom_beyond_those_A": 3.4, "Voronoi_volume_A3": 11.9, "from_the_nearest_Cu_site_A": 0.07, "Bader_charge_e": 0.18}, "emptiest_Cu_site_before_it_was_emptied": {"height_A": 1.13, "neighbours_A": {"Cu": [2.27, 2.4, 2.44, 2.44, 2.45, 2.45, 2.47, 2.62, 2.62, 2.7]}, "next_atom_beyond_those_A": 3.44, "Voronoi_volume_A3": 11.8}, "nearest_atom_to_that_site_now_A": 1.66, "Zn_to_that_A": 4.86, "over_the_lowest_form_eV": {"r²SCAN": 0.21}}, {"form": "H", "Zn": {"height_A": 1.15, "neighbours_A": {"Cu": [2.3, 2.36, 2.45, 2.46, 2.47, 2.53, 2.54, 2.55, 2.66, 2.81]}, "next_atom_beyond_those_A": 3.31, "Voronoi_volume_A3": 12.0, "from_the_nearest_Cu_site_A": 0.14, "Bader_charge_e": 0.17}, "emptiest_Cu_site_before_it_was_emptied": {"height_A": 1.67, "neighbours_A": {"Cu": [2.45, 2.45, 2.47, 2.53, 2.53, 2.59, 2.6, 2.6, 2.6, 2.61, 2.61]}, "next_atom_beyond_those_A": 3.34, "Voronoi_volume_A3": 12.5}, "nearest_atom_to_that_site_now_A": 1.26, "Zn_to_that_A": 4.47, "host_atoms_well_off_their_sites": 4, "over_the_lowest_form_eV": {"r²SCAN": 0.46}}, {"form": "I", "Zn": {"height_A": 1.16, "neighbours_A": {"Cu": [2.3, 2.38, 2.4, 2.43, 2.46, 2.46, 2.5, 2.51, 2.67, 2.87]}, "next_atom_beyond_those_A": 3.34, "Voronoi_volume_A3": 11.7, "from_the_nearest_Cu_site_A": 0.12, "Bader_charge_e": 0.15}, "emptiest_Cu_site_before_it_was_emptied": {"height_A": 1.67, "neighbours_A": {"Cu": [2.45, 2.45, 2.47, 2.53, 2.53, 2.59, 2.6, 2.6, 2.6, 2.61, 2.61]}, "next_atom_beyond_those_A": 3.34, "Voronoi_volume_A3": 12.5}, "nearest_atom_to_that_site_now_A": 1.3, "Zn_to_that_A": 4.42, "host_atoms_well_off_their_sites": 5, "over_the_lowest_form_eV": {"r²SCAN": 0.49}}], "lowest_form_over_the_lowest_state_of_Zn_here_eV": {"r²SCAN": 0.33, "PBEsol": 0.3, "RPBE": 0.25}, "main_hops": [{"hop": 1, "between_forms": ["D", "B"], "atoms_that_move_A": [["Cu", 2.3], ["Zn", 2.09]], "Zn_at_the_top": {"height_A": 1.18, "neighbours_A": {"Cu": [2.32, 2.37, 2.45, 2.55, 2.57, 2.6, 2.62, 2.73, 2.79, 2.83]}, "next_atom_beyond_those_A": 3.11, "Voronoi_volume_A3": 12.9, "Bader_charge_e": 0.23}, "top_over_its_two_ends_eV": {"r²SCAN": [0.28, 0.38]}, "top_over_the_lowest_form_eV": {"r²SCAN": 0.48}}, {"hop": 2, "between_forms": ["one that isn't listed", "one that isn't listed"], "atoms_that_move_A": [["Cu", 1.46], ["Cu", 1.16], ["Cu", 0.88], ["Cu", 0.83]], "Cu_at_the_top": {"height_A": 1.18, "neighbours_A": {"Cu": [2.36, 2.38, 2.42, 2.43, 2.5, 2.52, 2.64, 2.66, 2.76]}, "next_atom_beyond_those_A": 2.99, "Voronoi_volume_A3": 12.9, "Bader_charge_e": -0.0}, "top_over_the_lowest_form_eV": {"r²SCAN": 0.48}}, {"hop": 3, "between_forms": ["F", "C"], "atoms_that_move_A": [["Zn", 2.32], ["Cu", 2.21]], "Zn_at_the_top": {"height_A": 1.28, "neighbours_A": {"Cu": [2.35, 2.36, 2.4, 2.44, 2.47, 2.49, 2.63, 2.71, 2.84, 2.95, 2.97, 2.98]}, "next_atom_beyond_those_A": 3.54, "Voronoi_volume_A3": 12.3, "Bader_charge_e": 0.22}, "top_over_its_two_ends_eV": {"r²SCAN": [0.28, 0.37]}, "top_over_the_lowest_form_eV": {"r²SCAN": 0.49}}, {"hop": 4, "between_forms": ["one that isn't listed", "one that isn't listed"], "atoms_that_move_A": [["Cu", 1.43], ["Cu", 1.15], ["Cu", 0.89], ["Cu", 0.84]], "Cu_at_the_top": {"height_A": 1.19, "neighbours_A": {"Cu": [2.36, 2.38, 2.44, 2.47, 2.49, 2.53, 2.63, 2.72, 2.8], "Zn": [2.92]}, "next_atom_beyond_those_A": 3.17, "Voronoi_volume_A3": 13.0, "Bader_charge_e": 0.0}, "top_over_the_lowest_form_eV": {"r²SCAN": 0.5}}, {"hop": 5, "between_forms": ["I", "D"], "atoms_that_move_A": [["Cu", 1.44], ["Cu", 1.17], ["Cu", 0.88], ["Cu", 0.83], ["Cu", 0.8]], "Cu_at_the_top": {"height_A": 1.17, "neighbours_A": {"Cu": [2.35, 2.39, 2.42, 2.42, 2.49, 2.51, 2.65, 2.65, 2.78]}, "next_atom_beyond_those_A": 3.02, "Voronoi_volume_A3": 13.0, "Bader_charge_e": 0.01}, "top_over_its_two_ends_eV": {"r²SCAN": [0.02, 0.31]}, "top_over_the_lowest_form_eV": {"r²SCAN": 0.51}}, {"hop": 6, "between_forms": ["I", "G"], "atoms_that_move_A": [["Cu", 1.58], ["Cu", 1.47], ["Cu", 1.23], ["Cu", 0.93], ["Cu", 0.86], ["Cu", 0.81]], "Cu_at_the_top": {"height_A": 1.17, "neighbours_A": {"Cu": [2.36, 2.39, 2.44, 2.47, 2.48, 2.51, 2.62, 2.71, 2.81, 2.94]}, "next_atom_beyond_those_A": 3.16, "Voronoi_volume_A3": 13.0, "Bader_charge_e": 0.01}, "top_over_its_two_ends_eV": {"r²SCAN": [0.03, 0.31]}, "top_over_the_lowest_form_eV": {"r²SCAN": 0.52}}, {"hop": 7, "between_forms": ["one that isn't listed", "one that isn't listed"], "atoms_that_move_A": [["Cu", 1.22], ["Cu", 0.82], ["Cu", 0.82]], "Cu_at_the_top": {"height_A": 1.34, "neighbours_A": {"Cu": [2.35, 2.36, 2.41, 2.43, 2.53, 2.54, 2.57, 2.74, 2.79], "Zn": [2.85]}, "next_atom_beyond_those_A": 3.03, "Voronoi_volume_A3": 12.5, "Bader_charge_e": 0.0}, "top_over_the_lowest_form_eV": {"r²SCAN": 0.52}}, {"hop": 8, "between_forms": ["E", "H"], "atoms_that_move_A": [["Cu", 1.35], ["Cu", 1.15], ["Cu", 0.9]], "Cu_at_the_top": {"height_A": 0.67, "neighbours_A": {"Cu": [2.5, 2.53, 2.53, 2.54, 2.59, 2.6, 2.6, 2.64, 2.68, 2.68, 2.69, 2.72]}, "next_atom_beyond_those_A": 3.53, "Voronoi_volume_A3": 12.5, "Bader_charge_e": 0.01}, "top_over_its_two_ends_eV": {"r²SCAN": [0.33, 0.07]}, "top_over_the_lowest_form_eV": {"r²SCAN": 0.53}}], "lowest_route_along_[001]": {"hops_in_a_repeat": 8, "repeat_A": {"[001]": 3.58, "[1-20]": 0.0}, "highest_hop": 6, "migration_barrier_eV": {"r²SCAN": 0.52, "PBEsol": 0.53, "RPBE": 0.45}}, "lowest_route_along_[1-20]": {"hops_in_a_repeat": 10, "repeat_A": {"[001]": 1.79, "[1-20]": 4.0}, "highest_hop": 8, "migration_barrier_eV": {"r²SCAN": 0.53, "PBEsol": 0.53, "RPBE": 0.47}}}, {"defect": "Zn as an interstitial, or on a site beside an interstitial Cu atom", "searched": {"PET-MAD": {"starts": 146, "forms": 19, "paths": 114}, "r²SCAN": {"forms": 9, "paths": 6, "further_tops_looked_at": 2}}, "forms": [{"form": "A", "Zn": {"height_A": 0.0, "neighbours_A": {"Cu": [2.58, 2.62, 2.62, 2.65, 2.66, 2.66, 2.66, 2.73, 2.73, 2.74, 2.74, 2.82, 2.82]}, "next_atom_beyond_those_A": 3.55, "Voronoi_volume_A3": 13.9, "from_the_nearest_Cu_site_A": 0.08, "Bader_charge_e": 0.32}, "Cu_atom_farthest_off_a_site": {"height_A": 0.0, "neighbours_A": {"Cu": [2.26, 2.26, 2.35, 2.35, 2.35, 2.35, 2.38, 2.55, 2.89, 2.89], "Zn": [2.58]}, "next_atom_beyond_those_A": 3.55, "Voronoi_volume_A3": 10.5, "from_the_nearest_Cu_site_A": 1.97}, "Zn_to_that_A": 2.58, "host_atoms_well_off_their_sites": 1, "over_the_lowest_form_eV": {"r²SCAN": 0.0}}, {"form": "B", "Zn": {"height_A": 0.0, "neighbours_A": {"Cu": [2.57, 2.62, 2.62, 2.65, 2.65, 2.65, 2.65, 2.74, 2.74, 2.74, 2.74, 2.82, 2.82]}, "next_atom_beyond_those_A": 3.54, "Voronoi_volume_A3": 13.8, "from_the_nearest_Cu_site_A": 0.08, "Bader_charge_e": 0.32}, "Cu_atom_farthest_off_a_site": {"height_A": 0.0, "neighbours_A": {"Cu": [2.27, 2.27, 2.35, 2.35, 2.35, 2.35, 2.37, 2.56, 2.88, 2.89], "Zn": [2.57]}, "next_atom_beyond_those_A": 3.56, "Voronoi_volume_A3": 10.5, "from_the_nearest_Cu_site_A": 1.97}, "Zn_to_that_A": 2.57, "host_atoms_well_off_their_sites": 1, "over_the_lowest_form_eV": {"r²SCAN": 0.0}}, {"form": "C", "Zn": {"height_A": 0.0, "neighbours_A": {"Cu": [2.4, 2.53, 2.53, 2.59, 2.59, 2.59, 2.59, 2.7, 2.7, 2.85, 2.85, 2.86, 2.87]}, "next_atom_beyond_those_A": 3.61, "Voronoi_volume_A3": 13.0, "from_the_nearest_Cu_site_A": 0.28, "Bader_charge_e": 0.27}, "Cu_atom_farthest_off_a_site": {"height_A": 0.0, "neighbours_A": {"Cu": [2.26, 2.26, 2.35, 2.35, 2.35, 2.36, 2.55, 2.55, 2.92, 2.92], "Zn": [2.4]}, "next_atom_beyond_those_A": 3.51, "Voronoi_volume_A3": 10.5, "from_the_nearest_Cu_site_A": 1.95}, "Zn_to_that_A": 2.4, "host_atoms_well_off_their_sites": 1, "over_the_lowest_form_eV": {"r²SCAN": 0.03}}, {"form": "D", "Zn": {"height_A": 1.12, "neighbours_A": {"Cu": [2.3, 2.44, 2.46, 2.46, 2.47, 2.5, 2.51, 2.53, 2.64, 2.65]}, "next_atom_beyond_those_A": 3.46, "Voronoi_volume_A3": 12.0, "from_the_nearest_Cu_site_A": 0.08, "Bader_charge_e": 0.17}, "Cu_atom_farthest_off_a_site": {"height_A": 0.0, "neighbours_A": {"Cu": [2.26, 2.26, 2.35, 2.35, 2.35, 2.35, 2.38, 2.54, 2.55, 2.89, 2.91]}, "next_atom_beyond_those_A": 3.53, "Voronoi_volume_A3": 10.4, "from_the_nearest_Cu_site_A": 1.96}, "Zn_to_that_A": 4.77, "host_atoms_well_off_their_sites": 1, "over_the_lowest_form_eV": {"r²SCAN": 0.06}}, {"form": "E", "Zn": {"height_A": 1.15, "neighbours_A": {"Cu": [2.36, 2.36, 2.39, 2.43, 2.45, 2.48, 2.53, 2.6, 2.71, 2.73, 2.9]}, "next_atom_beyond_those_A": 3.41, "Voronoi_volume_A3": 11.9, "from_the_nearest_Cu_site_A": 0.18, "Bader_charge_e": 0.21}, "Cu_atom_farthest_off_a_site": {"height_A": 0.0, "neighbours_A": {"Cu": [2.26, 2.26, 2.35, 2.35, 2.35, 2.39, 2.55, 2.57, 2.89, 2.91], "Zn": [2.36]}, "next_atom_beyond_those_A": 3.53, "Voronoi_volume_A3": 10.5, "from_the_nearest_Cu_site_A": 1.96}, "Zn_to_that_A": 2.36, "host_atoms_well_off_their_sites": 1, "over_the_lowest_form_eV": {"r²SCAN": 0.09}}, {"form": "F", "Zn": {"height_A": 1.15, "neighbours_A": {"Cu": [2.35, 2.37, 2.38, 2.43, 2.45, 2.48, 2.52, 2.6, 2.72, 2.75, 2.89]}, "next_atom_beyond_those_A": 3.39, "Voronoi_volume_A3": 12.0, "from_the_nearest_Cu_site_A": 0.2, "Bader_charge_e": 0.21}, "Cu_atom_farthest_off_a_site": {"height_A": 0.0, "neighbours_A": {"Cu": [2.26, 2.26, 2.35, 2.35, 2.36, 2.39, 2.55, 2.56, 2.89, 2.92], "Zn": [2.37]}, "next_atom_beyond_those_A": 3.52, "Voronoi_volume_A3": 10.5, "from_the_nearest_Cu_site_A": 1.96}, "Zn_to_that_A": 2.37, "host_atoms_well_off_their_sites": 1, "over_the_lowest_form_eV": {"r²SCAN": 0.09}}, {"form": "G", "Zn": {"height_A": 0.0, "neighbours_A": {"Cu": [2.27, 2.28, 2.36, 2.36, 2.36, 2.36, 2.41, 2.56, 2.56, 2.91, 2.92]}, "next_atom_beyond_those_A": 3.51, "Voronoi_volume_A3": 10.6, "from_the_nearest_Cu_site_A": 1.95, "Bader_charge_e": 0.13}, "over_the_lowest_form_eV": {"r²SCAN": 0.19}}], "lowest_form_over_the_lowest_state_of_Zn_here_eV": {"r²SCAN": 0.32, "PBEsol": 0.33, "RPBE": 0.28}, "main_hops": [{"hop": 1, "between_forms": ["G", "E"], "atoms_that_move_A": [["Cu", 2.12], ["Zn", 2.08]], "Zn_at_the_top": {"height_A": 0.3, "neighbours_A": {"Cu": [2.27, 2.32, 2.38, 2.43, 2.45, 2.49, 2.51, 2.58, 2.63]}, "next_atom_beyond_those_A": 2.96, "Voronoi_volume_A3": 11.7, "Bader_charge_e": 0.19}, "top_over_its_two_ends_eV": {"r²SCAN": [0.38, 0.49]}, "top_over_the_lowest_form_eV": {"r²SCAN": 0.58}}, {"hop": 2, "between_forms": ["G", "F"], "atoms_that_move_A": [["Cu", 2.12], ["Zn", 2.09]], "Zn_at_the_top": {"height_A": 0.29, "neighbours_A": {"Cu": [2.27, 2.33, 2.38, 2.42, 2.45, 2.48, 2.52, 2.56, 2.62]}, "next_atom_beyond_those_A": 2.91, "Voronoi_volume_A3": 11.6, "Bader_charge_e": 0.18}, "top_over_its_two_ends_eV": {"r²SCAN": [0.39, 0.49]}, "top_over_the_lowest_form_eV": {"r²SCAN": 0.58}}, {"hop": 3, "between_forms": ["F", "E"], "atoms_that_move_A": [["Cu", 2.16], ["Cu", 2.15]], "Cu_at_the_top": {"height_A": 0.38, "neighbours_A": {"Cu": [2.26, 2.37, 2.46, 2.47, 2.47, 2.53, 2.53, 2.73], "Zn": [2.31]}, "next_atom_beyond_those_A": 3.03, "Voronoi_volume_A3": 11.9, "Bader_charge_e": -0.07}, "top_over_its_two_ends_eV": {"r²SCAN": [0.56, 0.56]}, "top_over_the_lowest_form_eV": {"r²SCAN": 0.65}}, {"hop": 4, "between_forms": ["G", "C"], "atoms_that_move_A": [["Zn", 2.4], ["Cu", 2.2]], "Zn_at_the_top": {"height_A": 0.0, "neighbours_A": {"Cu": [2.25, 2.25, 2.36, 2.41, 2.41, 2.55, 2.65, 2.66]}, "next_atom_beyond_those_A": 3.06, "Voronoi_volume_A3": 12.5, "Bader_charge_e": 0.24}, "top_over_its_two_ends_eV": {"r²SCAN": [0.64, 0.8]}, "top_over_the_lowest_form_eV": {"r²SCAN": 0.83}}, {"hop": 5, "between_forms": ["B", "C"], "atoms_that_move_A": [["Cu", 2.47], ["Cu", 2.23], ["Cu", 1.99]], "Cu_at_the_top": {"height_A": 1.82, "neighbours_A": {"Cu": [2.28, 2.38, 2.39, 2.45, 2.6, 2.62, 2.73, 2.78, 2.86, 2.9], "Zn": [2.68]}, "next_atom_beyond_those_A": 2.94, "Voronoi_volume_A3": 12.8, "Bader_charge_e": 0.03}, "top_over_its_two_ends_eV": {"r²SCAN": [0.91, 0.88]}, "top_over_the_lowest_form_eV": {"r²SCAN": 0.91}}], "lowest_route_along_[001]": {"hops_in_a_repeat": 3, "repeat_A": {"[001]": 3.58, "[1-20]": 0.0}, "highest_hop": 3, "migration_barrier_eV": {"r²SCAN": 0.65, "PBEsol": 0.65, "RPBE": 0.57}}, "lowest_route_along_[1-20]": {"hops_in_a_repeat": 3, "repeat_A": {"[001]": 1.79, "[1-20]": 4.0}, "highest_hop": 5, "migration_barrier_eV": {"r²SCAN": 0.91, "PBEsol": 0.94, "RPBE": 0.78}}}], "result": {"in the perfect crystal": {"carried_in_r²SCAN_by": "Zn in place of Cu, with one Cu vacancy", "activation_energy_eV": {"r²SCAN": 1.91, "PBEsol": 2.01, "RPBE": 1.64}}, "along [001]": {"carried_in_r²SCAN_by": "Zn in place of Cu, with one Cu vacancy", "activation_energy_eV": {"r²SCAN": 0.85, "PBEsol": 0.83, "RPBE": 0.7}}, "along [1-20]": {"carried_in_r²SCAN_by": "Zn in place of Cu, with one Cu vacancy", "activation_energy_eV": {"r²SCAN": 0.87, "PBEsol": 0.84, "RPBE": 0.71}}, "segregation_energy_eV_negative_if_bound": {"r²SCAN": -0.16, "PBEsol": -0.17, "RPBE": -0.15}, "easiest_top_over_the_lowest_state_in_the_perfect_crystal_eV": {"r²SCAN": 0.69, "PBEsol": 0.66, "RPBE": 0.55}, "easiest_direction_less_the_perfect_crystal_eV": {"r²SCAN": -1.05, "PBEsol": -1.18, "RPBE": -0.94}, "agreement": "The methods agree on the sign. In r²SCAN, PBEsol and RPBE the activation energy is lower along the boundary. They span 0.24 eV, or 20% of the largest.", "with_the_segregation_energy_counted": {"about": "That difference plus the segregation energy is the change in the activation energy of the flux of Zn, while it's dilute and in equilibrium with the perfect crystal. A strongly bound one soon fills its sites, and then gains less.", "easiest_direction_less_the_perfect_crystal_eV": {"r²SCAN": -1.22, "PBEsol": -1.35, "RPBE": -1.09}, "agreement": "The methods agree on the sign. In r²SCAN, PBEsol and RPBE that flux has a lower activation energy along the boundary. They span 0.26 eV, or 19% of the largest."}, "log10_rates": {"about": "The common logarithm of (kT/h) exp(−E/kT), per second, with that activation energy as E. The prefactor is assumed, and entropies and correlation are left out, so it may be off by a few powers of ten.", "at_100_C": {"easiest direction": {"r²SCAN": 1.4, "PBEsol": 1.7, "RPBE": 3.4, "spread": 2.0}, "perfect crystal": {"r²SCAN": -12.9, "PBEsol": -14.3, "RPBE": -9.3, "spread": 5.0}}, "at_400_C": {"easiest direction": {"r²SCAN": 6.8, "PBEsol": 6.9, "RPBE": 7.9, "spread": 1.1}, "perfect crystal": {"r²SCAN": -1.2, "PBEsol": -1.9, "RPBE": 0.9, "spread": 2.8}}}}, "structures": {"of": "Zn in place of Cu, with one Cu vacancy, at the boundary, relaxed in r²SCAN", "cell_A": [[10.727, 0.0, 0.0], [3.5757, 7.9954, 0.0], [0.0, 0.0, 24.6857]], "boundary_at_z_A": 12.34, "symbols": "Cu Cu Cu Cu Cu Cu Cu Cu Cu Cu Cu Cu Cu Cu Cu Cu Cu Cu Cu Cu Cu Cu Cu Cu Cu Cu Cu Cu Cu Cu Cu Cu Cu Cu Cu Cu Cu Cu Cu Cu Cu Cu Cu Cu Cu Cu Cu Cu Cu Cu Cu Cu Cu Cu Cu Cu Cu Cu Cu Cu Cu Cu Cu Cu Cu Cu Cu Cu Cu Cu Cu Cu Cu Cu Cu Cu Cu Cu Cu Cu Cu Cu Cu Cu Cu Cu Cu Cu Cu Cu Cu Cu Cu Cu Cu Cu Cu Cu Cu Cu Cu Cu Cu Cu Cu Cu Cu Cu Cu Cu Cu Cu Cu Cu Cu Cu Cu Cu Cu Cu Cu Cu Cu Cu Cu Cu Cu Cu Cu Cu Cu Cu Cu Cu Cu Cu Cu Cu Cu Cu Cu Cu Cu Cu Cu Cu Cu Cu Cu Cu Cu Cu Cu Cu Cu Cu Cu Cu Cu Cu Cu Cu Cu Cu Cu Cu Cu Cu Cu Cu Cu Cu Cu Cu Cu Cu Cu Cu Zn", "lowest_form_A": [[-0.89, 3.9, 0.0], [0.89, 2.36, 1.13], [2.68, 0.77, 1.67], [2.68, 0.77, 23.01], [0.89, 2.36, 23.55], [2.68, 3.9, 0.0], [4.47, 2.36, 1.13], [6.26, 0.77, 1.67], [6.26, 0.77, 23.01], [4.47, 2.36, 23.55], [0.89, 7.9, 0.0], [2.68, 6.36, 1.13], [4.47, 4.77, 1.67], [4.47, 4.77, 23.01], [2.68, 6.36, 23.55], [6.26, 3.9, 0.0], [8.04, 2.36, 1.13], [9.83, 0.77, 1.67], [9.83, 0.77, 23.01], [8.04, 2.36, 23.55], [4.47, 7.9, 0.0], [6.26, 6.36, 1.13], [8.04, 4.77, 1.67], [8.04, 4.77, 23.01], [6.26, 6.36, 23.55], [8.04, 7.9, 0.0], [9.83, 6.36, 1.13], [11.62, 4.77, 1.67], [11.62, 4.77, 23.01], [9.83, 6.36, 23.55], [-0.89, 3.21, 2.57], [0.89, 1.58, 3.41], [0.89, 4.0, 4.18], [-0.89, 2.41, 5.0], [0.89, 0.81, 5.8], [0.9, 3.21, 6.62], [2.65, 1.62, 7.43], [0.9, 0.02, 8.23], [0.89, 2.42, 9.1], [2.62, 0.83, 9.89], [-0.84, 3.21, 10.79], [2.82, 0.01, 12.36], [-0.78, 3.13, 13.84], [2.63, 0.78, 14.82], [0.89, 2.38, 15.6], [0.9, -0.01, 16.46], [2.65, 1.59, 17.27], [0.89, 3.19, 18.08], [0.89, 0.78, 18.89], [-0.89, 2.39, 19.69], [0.89, 3.99, 20.5], [0.89, 1.57, 21.28], [-0.89, 3.21, 22.11], [2.68, 3.21, 2.57], [4.47, 1.58, 3.42], [4.47, 4.0, 4.17], [2.67, 2.41, 5.0], [4.46, 0.81, 5.8], [4.46, 3.21, 6.59], [6.26, 1.62, 7.4], [4.44, 0.04, 8.2], [4.44, 2.44, 8.97], [6.25, 0.81, 9.78], [2.62, 3.22, 10.78], [4.47, 1.65, 11.22], [6.24, 0.08, 12.35], [4.48, 1.62, 13.48], [2.57, 3.14, 13.84], [6.25, 0.78, 14.92], [4.43, 2.41, 15.72], [4.44, 0.0, 16.49], [6.25, 1.6, 17.29], [4.45, 3.19, 18.1], [4.46, 0.79, 18.88], [2.67, 2.39, 19.69], [4.47, 3.98, 20.51], [4.47, 1.57, 21.27], [2.68, 3.2, 22.11], [0.89, 7.21, 2.57], [2.68, 5.58, 3.41], [2.68, 8.0, 4.17], [0.89, 6.41, 4.98], [2.68, 4.8, 5.81], [2.69, 7.22, 6.57], [4.46, 5.6, 7.4], [2.66, 4.02, 8.24], [2.7, 6.46, 8.96], [4.46, 4.8, 9.8], [0.87, 7.24, 10.65], [2.7, 5.67, 11.21], [4.48, 4.08, 12.34], [2.7, 5.63, 13.48], [0.87, 7.19, 14.03], [4.45, 4.75, 14.88], [2.7, 6.43, 15.72], [2.66, 3.98, 16.44], [4.46, 5.58, 17.29], [2.69, 7.19, 18.11], [2.68, 4.78, 18.88], [0.89, 6.39, 19.7], [2.68, 7.99, 20.52], [2.68, 5.56, 21.27], [0.89, 7.2, 22.12], [6.26, 3.21, 2.57], [8.05, 1.58, 3.42], [8.05, 4.0, 4.18], [6.26, 2.41, 4.99], [8.06, 0.82, 5.81], [8.06, 3.21, 6.59], [9.86, 1.61, 7.43], [8.07, 0.04, 8.21], [8.07, 2.44, 8.97], [9.9, 0.82, 9.9], [6.26, 3.24, 10.66], [8.03, 1.65, 11.22], [9.71, 0.02, 12.36], [8.03, 1.62, 13.48], [6.25, 3.2, 14.02], [9.89, 0.78, 14.82], [8.07, 2.4, 15.72], [8.06, 0.0, 16.48], [9.86, 1.59, 17.26], [8.06, 3.19, 18.1], [8.06, 0.8, 18.88], [6.26, 2.39, 19.7], [8.05, 3.99, 20.51], [8.05, 1.57, 21.27], [6.26, 3.2, 22.11], [4.47, 7.21, 2.57], [6.26, 5.57, 3.41], [6.26, 8.0, 4.17], [4.47, 6.4, 4.98], [6.26, 4.8, 5.8], [6.25, 7.21, 6.58], [8.04, 5.61, 7.4], [6.25, 4.01, 8.21], [6.24, 6.45, 8.96], [8.06, 4.78, 9.79], [4.49, 7.29, 10.81], [6.27, 5.64, 11.22], [8.03, 4.07, 12.35], [6.26, 5.61, 13.48], [4.48, 7.28, 13.87], [8.06, 4.74, 14.89], [6.24, 6.41, 15.73], [6.25, 3.98, 16.48], [8.04, 5.58, 17.29], [6.25, 7.18, 18.11], [6.26, 4.78, 18.88], [4.47, 6.38, 19.71], [6.26, 7.98, 20.52], [6.26, 5.56, 21.27], [4.47, 7.2, 22.12], [8.05, 7.21, 2.57], [9.83, 5.58, 3.42], [9.83, 8.0, 4.17], [8.04, 6.41, 4.99], [9.84, 4.81, 5.81], [9.83, 7.23, 6.58], [11.63, 5.63, 7.39], [9.85, 4.01, 8.23], [9.83, 6.45, 8.93], [11.62, 4.83, 9.79], [8.04, 7.24, 10.62], [9.8, 5.67, 11.21], [11.62, 4.29, 12.32], [9.81, 5.61, 13.48], [8.05, 7.2, 14.06], [11.62, 4.77, 14.88], [9.83, 6.41, 15.75], [9.86, 3.97, 16.44], [11.63, 5.6, 17.29], [9.83, 7.2, 18.11], [9.84, 4.79, 18.87], [8.04, 6.39, 19.7], [9.83, 7.99, 20.52], [9.84, 5.57, 21.27], [8.05, 7.2, 22.12], [0.91, 1.68, 12.06]], "top_of_the_easiest_route_A": [[-0.89, 3.9, 0.0], [0.89, 2.36, 1.13], [2.68, 0.77, 1.67], [2.68, 0.77, 23.01], [0.89, 2.36, 23.55], [2.68, 3.9, 0.0], [4.47, 2.36, 1.13], [6.26, 0.77, 1.67], [6.26, 0.77, 23.01], [4.47, 2.36, 23.55], [0.89, 7.9, 0.0], [2.68, 6.36, 1.13], [4.47, 4.77, 1.67], [4.47, 4.77, 23.01], [2.68, 6.36, 23.55], [6.26, 3.9, 0.0], [8.04, 2.36, 1.13], [9.83, 0.77, 1.67], [9.83, 0.77, 23.01], [8.04, 2.36, 23.55], [4.47, 7.9, 0.0], [6.26, 6.36, 1.13], [8.04, 4.77, 1.67], [8.04, 4.77, 23.01], [6.26, 6.36, 23.55], [8.04, 7.9, 0.0], [9.83, 6.36, 1.13], [11.62, 4.77, 1.67], [11.62, 4.77, 23.01], [9.83, 6.36, 23.55], [-0.9, 3.19, 2.57], [0.88, 1.54, 3.41], [0.88, 3.94, 4.16], [-0.92, 2.33, 4.99], [0.87, 0.71, 5.78], [0.87, 3.11, 6.54], [2.66, 1.5, 7.34], [0.91, -0.15, 8.17], [0.88, 2.31, 8.9], [2.66, 0.67, 9.75], [-1.19, 2.82, 11.14], [2.69, 0.18, 12.39], [0.92, 1.84, 13.47], [-0.9, 3.38, 13.99], [2.68, 0.94, 14.91], [0.9, 2.57, 15.74], [0.87, 0.12, 16.46], [2.69, 1.7, 17.3], [0.9, 3.29, 18.11], [0.89, 0.87, 18.88], [-0.9, 2.46, 19.69], [0.9, 4.04, 20.52], [0.89, 1.61, 21.27], [-0.9, 3.23, 22.12], [2.68, 3.19, 2.57], [4.47, 1.54, 3.4], [4.47, 3.94, 4.17], [2.68, 2.34, 4.97], [4.47, 0.73, 5.78], [4.49, 3.11, 6.57], [6.26, 1.5, 7.42], [4.41, -0.1, 8.16], [4.42, 2.35, 8.91], [6.08, 0.65, 9.76], [2.63, 3.35, 10.71], [4.36, 1.67, 11.18], [6.05, 0.21, 12.38], [4.46, 1.78, 13.46], [2.7, 3.38, 14.0], [6.33, 0.91, 14.81], [4.5, 2.54, 15.72], [4.5, 0.12, 16.47], [6.29, 1.69, 17.26], [4.49, 3.28, 18.1], [4.49, 0.87, 18.88], [2.69, 2.46, 19.7], [4.48, 4.04, 20.51], [4.48, 1.61, 21.27], [2.68, 3.23, 22.12], [0.89, 7.18, 2.57], [2.68, 5.53, 3.41], [2.67, 7.93, 4.17], [0.89, 6.32, 4.98], [2.68, 4.71, 5.79], [2.66, 7.09, 6.59], [4.49, 5.46, 7.39], [2.64, 3.89, 8.18], [2.7, 6.24, 8.96], [4.42, 4.67, 9.78], [0.86, 8.61, 11.07], [1.8, 6.36, 11.17], [4.49, 4.06, 12.3], [2.83, 5.74, 13.2], [0.97, 7.37, 13.81], [4.49, 4.91, 14.84], [2.69, 6.53, 15.61], [2.7, 4.11, 16.46], [4.47, 5.7, 17.26], [2.69, 7.28, 18.07], [2.69, 4.86, 18.88], [0.91, 6.45, 19.69], [2.68, 8.03, 20.5], [2.69, 5.6, 21.27], [0.9, 7.22, 22.11], [6.26, 3.19, 2.57], [8.04, 1.53, 3.41], [8.04, 3.94, 4.18], [6.26, 2.32, 4.98], [8.04, 0.7, 5.81], [8.02, 3.09, 6.62], [9.8, 1.47, 7.4], [8.04, -0.12, 8.3], [8.06, 2.24, 9.12], [9.97, 0.58, 9.78], [6.62, 2.79, 11.18], [10.01, 0.29, 12.4], [8.07, 1.86, 13.15], [6.3, 3.37, 13.94], [9.8, 0.96, 14.84], [8.05, 2.54, 15.62], [8.07, 0.1, 16.43], [9.82, 1.71, 17.27], [8.05, 3.29, 18.07], [8.06, 0.86, 18.87], [6.27, 2.46, 19.69], [8.05, 4.04, 20.5], [8.05, 1.61, 21.27], [6.26, 3.23, 22.11], [4.47, 7.18, 2.57], [6.25, 5.54, 3.41], [6.25, 7.94, 4.16], [4.46, 6.32, 4.99], [6.26, 4.7, 5.81], [6.25, 7.1, 6.56], [8.01, 5.48, 7.4], [6.31, 3.87, 8.34], [6.25, 6.3, 8.98], [8.24, 4.65, 9.89], [4.44, 6.94, 10.93], [6.27, 5.26, 11.11], [8.14, 4.42, 12.42], [6.21, 5.81, 13.35], [4.48, 7.38, 14.04], [8.03, 4.95, 14.88], [6.25, 6.54, 15.7], [6.27, 4.11, 16.46], [8.05, 5.71, 17.28], [6.26, 7.29, 18.09], [6.26, 4.87, 18.87], [4.47, 6.46, 19.69], [6.26, 8.04, 20.51], [6.26, 5.61, 21.27], [4.47, 7.23, 22.11], [8.04, 7.18, 2.57], [9.82, 5.54, 3.41], [9.83, 7.94, 4.16], [8.04, 6.33, 4.98], [9.8, 4.72, 5.79], [9.83, 7.12, 6.56], [11.59, 5.5, 7.39], [9.79, 3.85, 8.17], [9.78, 6.31, 8.88], [11.48, 4.62, 9.77], [7.92, 7.09, 10.76], [10.07, 5.99, 11.18], [11.57, 4.21, 12.32], [9.86, 5.82, 13.45], [8.01, 7.35, 14.05], [11.68, 4.94, 14.81], [9.87, 6.55, 15.71], [9.84, 4.13, 16.45], [11.65, 5.69, 17.26], [9.86, 7.28, 18.1], [9.84, 4.87, 18.87], [8.05, 6.46, 19.69], [9.84, 8.03, 20.51], [9.84, 5.6, 21.27], [8.05, 7.23, 22.12], [0.98, 1.62, 11.18]]}, "notes_on_the_results": {"doubts": ["For Zn in place of Cu, with one Cu vacancy, at the boundary: its highest hop along [001] moves 6 atoms at once, by 6.9 Å in all, in a cell only 8.8 Å wide, so its barrier may depend on that width.", "For Zn as an interstitial, or on a site beside an interstitial Cu atom, at the boundary: its highest hop along [1-20] moves 3 atoms at once, by 6.7 Å in all, in a cell only 8.8 Å wide, so its barrier may depend on that width."]}, "run_times": ["search for forms and paths on the learned potential PET-MAD, 19 runs (107 to 181 atoms): 2 to 2,328 s each on 8 vCPUs (AMD EPYC, Intel Xeon).", "search for forms and paths on the learned potential PET-MAD, 2 runs (179 to 181 atoms): 1,614 to 2,664 s each on 16 vCPUs (AMD EPYC).", "r²SCAN relaxations of forms, paths and saddles in the DFT code, 58 runs (179 to 181 atoms): 95 to 2,396 s each on 16 vCPUs (AMD EPYC, Intel Xeon).", "r²SCAN single point, with a search for lower electronic states, in the DFT code, 37 runs (107 to 181 atoms): 29 to 66 s each on one H200.", "PBEsol stresses of the perfect crystal, for its lattice, in the DFT code (1 atoms): 4 s on 16 vCPUs (AMD EPYC).", "PBEsol single point, with a search for lower electronic states, in the DFT code, 10 runs (179 to 181 atoms): 26 to 37 s each on one H200.", "RPBE stresses of the perfect crystal, for its lattice, in the DFT code (1 atoms): 5 s on 16 vCPUs (AMD EPYC).", "RPBE single point, with a search for lower electronic states, in the DFT code, 10 runs (179 to 181 atoms): 26 to 36 s each on one H200.", "r²SCAN single point, with a search for lower electronic states, in the DFT code, 2 runs (108 to 180 atoms): 371 to 819 s each on 16 vCPUs (AMD EPYC).", "PBEsol single point, with a search for lower electronic states, in the DFT code (180 atoms): 609 s on 16 vCPUs (AMD EPYC).", "RPBE single point, with a search for lower electronic states, in the DFT code (180 atoms): 500 s on 16 vCPUs (AMD EPYC).", "r²SCAN relaxations of forms, paths and saddles in the DFT code, 11 runs (107 to 108 atoms): 127 to 453 s each on 8 vCPUs (AMD EPYC, Intel Xeon).", "PBEsol single point, with a search for lower electronic states, in the DFT code, 5 runs (107 to 108 atoms): 311 to 593 s each on 8 vCPUs (AMD EPYC, Intel Xeon).", "RPBE single point, with a search for lower electronic states, in the DFT code, 5 runs (107 to 108 atoms): 339 to 633 s each on 8 vCPUs (AMD EPYC, Intel Xeon)."]}